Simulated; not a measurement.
{"material": "Pnma TcP₃(100) on C2/m Ga₄GeO₈(20-1)", "family": "junctions of semiconductors and insulators", "design": {"substrate": "Ga4GeO8", "film": "TcP3", "fit": 1}, "method": "One abrupt interface between two stoichiometric slabs in vacuum, at 0 K, with the film strained to the substrate. Indices are on the axes of each space group's standard setting. Each crystal was relaxed beforehand in r²SCAN+rVV10 in VASP. The learned potential PET-MAD ranked its faces and endings, and with D3 chose the arrangement, and but for magnetic metals and some other magnets set the film's thinning and inner displacements and each slab's far face, which DFT holds as they are. r²SCAN+rVV10 in our DFT code (PAW, 480 eV, dipole correction) relaxed up to 6 Å on each side of the interface, and the same atoms of each slab alone, for up to three pairs of endings. The values are those of the pair with the highest work of separation less the cost of its two cuts, which is the potential's less what the bare slabs gain in DFT. Band edges are those of the unstrained bulk crystals in HSE06, plus any spin–orbit shift from r²SCAN in VASP, lined up by the atoms' potentials in each slab's middle, and followed to the interface along any field there.", "check_against_measurements": {"summary": "The valence offsets were compared with published measurements on 103 pairs, whatever face was measured, and the conduction offsets on 40, many of them derived from measured gaps. They were 0.91 and 0.93 eV off (root mean square). Half of the valence offsets were within 0.38 eV, but 19 missed by over 1 eV, and the worst by 3.9 eV. Sorted afterwards, those with a face that is said to be made neutral by a partly filled plane, or with a warning of a field, did no better than predicting no change, and those with a gap of over 6 eV were about 1.2 eV off. The work and the dipole are unchecked. About a fifth of the library was added after this comparison: most of its magnets, ordered alloys and semimetals, every crystal of over 24 atoms, and those with Pr, Nd or a noble gas.", "properties": {"valence offset": {"bar": "missed, with a mean error in a change of 0.92 eV, against a bar of 0.35 and 1.76 for predicting no change", "least_change_taken_as_resolved": "0.95 eV"}, "conduction offset": {"bar": "missed, with a mean error in a change of 0.70 eV, against a bar of 0.35 and 1.42 for predicting no change", "least_change_taken_as_resolved": "0.95 eV"}}}, "known_limit": "Our DFT code often warns that a k-mesh, which is shifted off Γ, lacks the crystal's symmetry. For 107 bulk crystals with that warning, the HSE06 gaps were within 0.1 eV of VASP's. Its effect on the slabs is untested.", "warnings": ["Nothing tests how far the two crystals would react in time, or whether this interface could be grown. Other faces, endings or oxygen contents can give very different values."], "caution": "Some of these results are doubtful; see the notes after them.", "substrate": {"formula": "Ga4GeO8", "space_group": "C2/m", "lattice_lengths_A": [12.183, 3.007, 9.402], "face": "(20-1)", "cells_in_the_ending": 1, "outer_planes_before_relaxing": "O, Ga at 1.0 Å, GaO₂ at 2.2 Å, O at 2.6 Å", "on_the_relaxed_bare_face": "each element's outermost atom lies at a depth of 0.0 Å for O, 0.9 Å for Ga and 3.1 Å for Ge", "hse06_gap_eV": 4.25, "r2scan_rvv10_gap_without_spin_orbit_coupling_eV": 3.02, "spin_orbit_coupling_included": true, "bare_ionisation_energy_eV": 10.05, "bare_electron_affinity_eV": 5.8}, "film": {"formula": "TcP3", "space_group": "Pnma", "lattice_lengths_A": [15.343, 3.106, 5.129], "face": "(100)", "cells_in_the_ending": 1, "outer_planes_before_relaxing": "P, Tc at 0.9 Å, P at 1.4 Å, P at 3.0 Å", "on_the_relaxed_bare_face": "each element's outermost atom lies at a depth of 0.0 Å for P and 1.0 Å for Tc", "note": "The lattice lengths are the unstrained crystal's, and the bare levels the strained film's.", "hse06_gap_eV": 0.95, "r2scan_rvv10_gap_without_spin_orbit_coupling_eV": 0.52, "spin_orbit_coupling_included": true, "bare_ionisation_energy_eV": 5.54, "bare_electron_affinity_eV": 4.59}, "fit": "3 cells of TcP₃(100) on 2 of Ga₄GeO₈(20-1), with [01-1] along [010], in 46.4 Å² and 150 atoms; the film is strained by +1.3% and −4.1% in the plane and +0.4% along its normal", "values": {"valence_offset_eV": 3.98, "conduction_offset_eV": 0.69, "work_of_separation_J_per_m2": 0.47, "shortest_distance_across_A": 1.71, "interface_dipole_eV": -0.52, "alignment": "staggered (type II), with the lower conduction edge in Ga₄GeO₈ and the higher valence edge in TcP₃"}, "standard_errors": {"valence_offset_eV": 0.2, "conduction_offset_eV": 0.2, "interface_dipole_eV": 0.2}, "definitions": {"valence_offset_eV": "The film's valence edge less the substrate's.", "conduction_offset_eV": "The film's conduction edge less the substrate's.", "work_of_separation_J_per_m2": "The energy to part the interface into two relaxed slabs, with the film still strained.", "shortest_distance_across_A": "The shortest distance between an atom of the substrate and one of the film.", "interface_dipole_eV": "How far joining raises the film's levels against the substrate's, from where a common vacuum level puts them.", "standard_errors": "Rough allowances for tied endings, a field in a slab, charge in r²SCAN's bands or a semimetal's gap on the k-mesh. They aren't statistical, and leave out the method's own error."}, "search": ["the learned potential PET-MAD, with D3's dispersion, relaxed 32 placings, and has a work of separation of 0.85 J/m² for this one", "Ga₄GeO₈ ends, before relaxing and in one cell of its face, in O, Ga at 1.0 Å, GaO₂ at 2.2 Å, O at 2.6 Å", "TcP₃ ends, before relaxing and in one cell of its face, in P, Tc at 0.9 Å, P at 1.4 Å, P at 3.0 Å"], "other_endings": [], "bonding": "shortest distance across 1.71 Å (P–O, the film's atom first); contacts within 1.17 times their covalent radii and 0.7 Å of both atoms' shortest: P–O 2.2 per nm² at 1.71 Å, Tc–O 2.2 per nm² at 2.30 Å", "structure": {"cell_A": [[-6.014, 0.0, 0.0], [-1.504, -7.718, 0.0], [0.0, 0.0, 56.0]], "symbols": "O Ga O O Ga O Ge O Ga O O Ga O O Ga O O Ga O Ge O Ga O O Ga O O Ga O O Ga O Ge O Ga O O Ga O O Ga O O Ga O Ge O Ga O O Ga O O Ga O O Ga O Ge O Ga O O Ga O O Ga O O Ga O Ge O Ga O O Ga O P Tc P P P P Tc P P Tc P P P P Tc P P Tc P P P P Tc P P Tc P P P P Tc P P Tc P P P P Tc P P Tc P P P P Tc P P Tc P P P P Tc P P Tc P P P P Tc P P Tc P P P P Tc P", "substrate_atoms": 78, "positions_from_the_learned_potential_A": [[-4.51, -6.62, 7.21], [-3.01, -6.8, 8.09], [-4.51, -0.62, 9.24], [-3.01, -5.35, 9.45], [-4.51, -4.06, 9.67], [-3.01, -2.87, 9.57], [-3.01, -1.13, 10.3], [-4.51, -7.18, 11.13], [-3.01, -6.05, 11.39], [-4.51, -4.61, 11.53], [-4.51, -1.68, 11.47], [-4.51, -3.09, 12.64], [-3.01, -6.18, 13.33], [-3.01, -3.14, 13.66], [-4.51, -6.27, 14.36], [-3.01, -0.1, 15.37], [-4.51, -4.78, 15.5], [-3.01, -3.41, 15.59], [-4.51, -2.26, 15.91], [-4.51, -0.54, 16.53], [-3.01, -6.53, 17.16], [-4.51, -5.38, 17.47], [-3.01, -4.01, 17.57], [-3.01, -0.98, 17.7], [-3.01, -2.52, 18.71], [-4.51, -5.65, 19.4], [-4.51, -2.61, 19.73], [-3.01, -5.74, 20.39], [-3.01, -7.17, 21.57], [-3.02, -4.24, 21.57], [-4.51, -2.81, 21.62], [-3.01, -1.7, 22.01], [-4.51, -7.7, 22.7], [-4.51, -5.99, 23.47], [-3.01, -4.81, 23.42], [-4.51, -3.51, 23.75], [-4.5, -0.47, 23.81], [-4.55, -1.98, 24.87], [-2.99, -2.16, 25.85], [-1.5, -6.62, 7.21], [-6.01, -6.8, 8.09], [-1.51, -0.62, 9.24], [-6.01, -5.35, 9.45], [-1.51, -4.06, 9.67], [-6.02, -2.87, 9.57], [-6.02, -1.13, 10.3], [-1.51, -7.18, 11.13], [-6.02, -6.05, 11.39], [-1.5, -4.61, 11.53], [-1.51, -1.68, 11.47], [-1.5, -3.09, 12.64], [-6.01, -6.18, 13.33], [-6.01, -3.14, 13.66], [-1.5, -6.27, 14.36], [-6.01, -0.1, 15.37], [-1.5, -4.78, 15.5], [-6.01, -3.41, 15.59], [-1.5, -2.26, 15.91], [-1.5, -0.54, 16.53], [-6.01, -6.53, 17.16], [-1.5, -5.38, 17.47], [-6.01, -4.01, 17.57], [-6.01, -0.98, 17.7], [-6.01, -2.52, 18.71], [-1.5, -5.65, 19.4], [-1.5, -2.61, 19.73], [-6.01, -5.73, 20.39], [-6.02, -7.17, 21.57], [-6.01, -4.24, 21.58], [-1.5, -2.81, 21.62], [-6.01, -1.7, 22.03], [-1.5, -7.7, 22.71], [-1.51, -5.99, 23.47], [-6.01, -4.82, 23.45], [-1.51, -3.51, 23.67], [-1.52, -0.48, 23.82], [-1.45, -2.04, 24.82], [-6.02, -2.0, 25.87], [-3.52, -0.71, 48.79], [-4.16, -2.8, 47.88], [-3.45, -7.55, 47.54], [-3.33, -2.33, 45.9], [-2.73, -0.27, 45.51], [-4.15, -2.79, 43.9], [-3.39, -7.51, 43.39], [-2.63, -1.96, 42.53], [-5.64, -1.96, 41.18], [-3.39, -2.37, 40.33], [-2.65, -0.23, 39.82], [-4.28, -2.84, 38.2], [-3.36, -7.48, 37.81], [-3.49, -2.38, 36.19], [-2.75, -0.23, 35.68], [-0.5, -0.65, 34.83], [-3.51, -0.65, 33.48], [-4.25, -2.81, 32.62], [-3.49, -7.52, 32.14], [-3.37, -2.32, 30.53], [-2.81, -0.25, 30.15], [-4.27, -2.83, 28.6], [-3.48, -7.49, 28.17], [-2.64, -1.84, 27.52], [-6.53, -5.85, 48.79], [-5.67, -0.23, 47.88], [-4.96, -4.98, 47.54], [-6.34, -7.48, 45.9], [-5.74, -5.41, 45.51], [-5.65, -0.22, 43.9], [-4.89, -4.94, 43.39], [-5.63, -7.1, 42.53], [-2.63, -7.1, 41.18], [-6.4, -7.52, 40.33], [-5.65, -5.37, 39.82], [-5.78, -0.27, 38.2], [-4.86, -4.9, 37.81], [-6.5, -7.52, 36.19], [-5.75, -5.38, 35.68], [-3.51, -5.79, 34.83], [-6.52, -5.79, 33.48], [-5.76, -0.23, 32.62], [-4.99, -4.95, 32.13], [-6.42, -7.48, 30.5], [-5.81, -5.41, 30.12], [-5.69, -0.16, 28.45], [-4.98, -4.97, 28.13], [-5.64, -7.04, 27.14], [-2.02, -3.28, 48.79], [-2.66, -5.37, 47.88], [-6.46, -2.4, 47.54], [-1.82, -4.91, 45.9], [-1.23, -2.84, 45.51], [-2.65, -5.36, 43.9], [-6.4, -2.37, 43.39], [-1.12, -4.53, 42.53], [-4.13, -4.53, 41.18], [-1.89, -4.94, 40.33], [-1.14, -2.8, 39.82], [-2.77, -5.41, 38.2], [-6.37, -2.33, 37.81], [-1.98, -4.95, 36.19], [-1.24, -2.8, 35.68], [-5.01, -3.22, 34.83], [-2.01, -3.22, 33.48], [-2.75, -5.38, 32.62], [-0.48, -2.38, 32.12], [-1.89, -4.89, 30.48], [-1.28, -2.83, 30.12], [-2.65, -5.31, 28.43], [-0.48, -2.35, 28.08], [-1.09, -4.53, 27.1]], "relaxed_positions_A": [[-4.51, -6.62, 7.21], [-3.01, -6.8, 8.09], [-4.51, -0.62, 9.24], [-3.01, -5.35, 9.45], [-4.51, -4.06, 9.67], [-3.01, -2.87, 9.57], [-3.01, -1.13, 10.3], [-4.51, -7.18, 11.13], [-3.01, -6.05, 11.39], [-4.51, -4.61, 11.53], [-4.51, -1.68, 11.47], [-4.51, -3.09, 12.64], [-3.01, -6.18, 13.33], [-3.01, -3.14, 13.66], [-4.51, -6.27, 14.36], [-3.01, -0.1, 15.37], [-4.51, -4.78, 15.5], [-3.01, -3.41, 15.59], [-4.51, -2.26, 15.91], [-4.51, -0.54, 16.53], [-3.01, -6.53, 17.16], [-4.51, -5.38, 17.47], [-3.01, -4.01, 17.57], [-3.01, -0.98, 17.7], [-3.01, -2.52, 18.71], [-4.51, -5.65, 19.4], [-4.51, -2.61, 19.73], [-3.01, -5.73, 20.41], [-3.01, -7.18, 21.56], [-3.01, -4.24, 21.58], [-4.51, -2.81, 21.65], [-3.01, -1.69, 21.97], [-4.51, -7.7, 22.7], [-4.51, -5.98, 23.47], [-3.01, -4.8, 23.46], [-4.5, -3.47, 23.73], [-4.5, -0.48, 23.8], [-4.55, -1.97, 24.88], [-2.99, -2.18, 25.87], [-1.5, -6.62, 7.21], [-6.01, -6.8, 8.09], [-1.51, -0.62, 9.24], [-6.01, -5.35, 9.45], [-1.51, -4.06, 9.67], [-6.02, -2.87, 9.57], [-6.02, -1.13, 10.3], [-1.51, -7.18, 11.13], [-6.02, -6.05, 11.39], [-1.5, -4.61, 11.53], [-1.51, -1.68, 11.47], [-1.5, -3.09, 12.64], [-6.01, -6.18, 13.33], [-6.01, -3.14, 13.66], [-1.5, -6.27, 14.36], [-6.01, -0.1, 15.37], [-1.5, -4.78, 15.5], [-6.01, -3.41, 15.59], [-1.5, -2.26, 15.91], [-1.5, -0.54, 16.53], [-6.01, -6.53, 17.16], [-1.5, -5.38, 17.47], [-6.01, -4.01, 17.57], [-6.01, -0.98, 17.7], [-6.01, -2.52, 18.71], [-1.5, -5.65, 19.4], [-1.5, -2.61, 19.73], [-6.01, -5.73, 20.42], [-6.02, -7.18, 21.56], [-6.01, -4.23, 21.58], [-1.5, -2.81, 21.65], [-6.02, -1.69, 21.99], [-1.5, -7.69, 22.7], [-1.5, -5.98, 23.47], [-6.01, -4.8, 23.48], [-1.51, -3.47, 23.66], [-1.52, -0.47, 23.82], [-1.44, -2.02, 24.82], [-6.01, -2.0, 25.89], [-3.56, -0.73, 48.83], [-4.2, -2.82, 47.93], [-3.49, -7.57, 47.59], [-3.37, -2.36, 45.94], [-2.77, -0.29, 45.55], [-4.19, -2.82, 43.94], [-3.43, -7.53, 43.43], [-2.67, -1.98, 42.58], [-5.68, -1.98, 41.22], [-3.43, -2.39, 40.37], [-2.69, -0.25, 39.86], [-4.32, -2.87, 38.24], [-3.4, -7.5, 37.85], [-3.53, -2.4, 36.23], [-2.79, -0.25, 35.73], [-0.54, -0.67, 34.87], [-3.55, -0.67, 33.52], [-4.29, -2.83, 32.67], [-3.52, -7.54, 32.17], [-3.38, -2.32, 30.58], [-2.83, -0.25, 30.17], [-4.23, -2.83, 28.62], [-3.49, -7.49, 28.16], [-2.64, -1.86, 27.51], [-6.57, -5.87, 48.83], [-5.71, -0.25, 47.93], [-5.0, -5.0, 47.59], [-6.38, -7.5, 45.94], [-5.78, -5.44, 45.55], [-5.69, -0.24, 43.94], [-4.93, -4.96, 43.43], [-5.68, -7.12, 42.58], [-2.67, -7.12, 41.22], [-6.44, -7.54, 40.37], [-5.69, -5.39, 39.86], [-5.82, -0.29, 38.24], [-4.9, -4.93, 37.85], [-6.54, -7.54, 36.23], [-5.8, -5.4, 35.73], [-3.55, -5.82, 34.87], [-6.56, -5.81, 33.52], [-5.8, -0.26, 32.67], [-5.03, -4.98, 32.17], [-6.44, -7.48, 30.53], [-5.81, -5.42, 30.16], [-5.7, -0.16, 28.48], [-4.94, -4.96, 28.16], [-5.66, -7.03, 27.1], [-2.06, -3.3, 48.83], [-2.7, -5.4, 47.93], [-6.5, -2.43, 47.59], [-1.87, -4.93, 45.94], [-1.27, -2.87, 45.55], [-2.69, -5.39, 43.94], [-6.44, -2.39, 43.43], [-1.16, -4.55, 42.58], [-4.17, -4.55, 41.22], [-1.93, -4.97, 40.37], [-1.18, -2.82, 39.86], [-2.81, -5.44, 38.24], [-6.41, -2.36, 37.85], [-2.03, -4.97, 36.23], [-1.29, -2.83, 35.73], [-5.05, -3.24, 34.87], [-2.05, -3.24, 33.52], [-2.79, -5.4, 32.67], [-0.51, -2.4, 32.17], [-1.89, -4.9, 30.54], [-1.3, -2.85, 30.16], [-2.63, -5.32, 28.48], [-0.47, -2.37, 28.11], [-1.05, -4.54, 27.1]], "largest_force_eV_per_A": 0.053}, "notes_on_the_results": {"warnings": ["The slab of Ga₄GeO₈ carries a field, by which its levels are put 0.28 eV lower at the interface than in its middle. The values are less sure for that.", "Alone, the slab of TcP₃ has states deep in its gap, as a face that isn't fully reconstructed does. Its bare levels, the dipole and the work may therefore be far from a real surface's, and so may the line-up where the crystals hardly bond.", "In r²SCAN's narrower gaps the two crystals' bands overlap, so charge that passes between them may make the offsets too small."]}, "run_times": ["structure search with the learned potential PET-MAD and D3 (150 atoms): 405 s on 16 vCPUs (AMD EPYC).", "r²SCAN+rVV10 potentials and edges of a bulk crystal in our DFT code, 2 runs (13 to 16 atoms): 4 to 10 s each on 16 vCPUs (AMD EPYC, Intel Xeon).", "HSE06 band edges of a bulk crystal in our DFT code, 2 runs (13 to 16 atoms): 11 to 13 s each on 16 vCPUs (AMD EPYC, Intel Xeon).", "r²SCAN+rVV10 relaxation of a slab in our DFT code, 3 runs (72 to 150 atoms): 70 to 352 s each on 16 vCPUs (Intel Xeon).", "r²SCAN+rVV10 single point of a slab in our DFT code, 3 runs (72 to 150 atoms): 75 to 660 s each on 16 vCPUs (Intel Xeon)."]}